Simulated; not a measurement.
{"reaction": "Ru(C6H6) + N2O → RuO(C6H6) + N2", "what": "Oxidation in the gas: N2O gives its O to the metal.", "abbreviations": {"C6H6": "benzene, C6H6"}, "about": "One reaction of two uncharged molecules in the gas. The first is a precursor for atomic layer or chemical vapour deposition, a fragment of one or the product of its earlier exchanges, and the other a co-reactant, etchant, by-product or radical that it may meet. Such reactions run where doses overlap, and are only analogues of those on a surface. The reaction was listed by rule, so the same pair may react faster in another way, and its molecules may never have been made. Each is taken as a monomer, though some, such as BH3 and many of Al's, dimerise. Formulas show which atoms are joined, and no multiple bonds.", "method": {"program": "PySCF 2.15.1, in Gaussian basis sets with density fitting. Elements beyond Kr have scalar-relativistic core potentials, and lighter ones no relativity.", "search": "The learned potential OrbMol-v2 searched each molecule's shapes, conformers and spins. It sought the path from random guesses with the bonds half made, and by drawing the free molecules together, and followed each saddle down on both sides. Isomers of one complex are taken to interconvert freely.", "structures": "The lowest few forms of each molecule and the lowest path's saddles were relaxed in ωB97X-D3(BJ), in def2-TZVP with def2-SVP on C and H. So were that path's intermediates, and the reactants' complex and the deepest one where the potential binds them by over 34 kJ/mol, in one whole spin. That functional also gave the harmonic vibrations (by finite differences), the dipoles, the Mayer bond orders and the Hirshfeld charges, whose free atoms are spherical, spin-restricted Hartree–Fock ones. A structure that is marked as repeated is ωB97X-V's instead, as are its vibrations.", "energies": "Single points on those structures in def2-TZVPD, with no counterpoise correction. ωB97M-V is the main method, and each molecule has the spin that is lowest in it. Open shells are unrestricted, and so is a singlet saddle, pair's complex or molecule with a partly filled d shell, where ωB97X-D3(BJ) finds that lower. Those states were tested for stability only in that functional, from which the others start. The d⁰ molecules of Cr, Ru and Os were tested too, unless a doubt says otherwise, but are taken as open shells only where all four functionals prefer that by 8 kJ/mol or more, since exact exchange favours it. Other singlet molecules are restricted and untested. r²SCAN has no exact exchange, and usually puts barriers too low. Spin–orbit coupling is left out, but for the levels of free O, OH and halogen atoms, which are from separate first-order PBE0 runs in our DFT code.", "CCSD(T)": "On restricted Hartree–Fock orbitals with a frozen core, in def2-TZVPP, plus MP2's change on going to def2-QZVPP. It isn't extrapolated to a complete basis. Transition metals' outer s and p shells, and the d shells of Ga to Br and In to I, are correlated in these valence bases with no counterpoise correction, which overbinds their saddles and complexes (by up to 26 kJ/mol, or 39%, in a few tests in MP2).", "thermal_terms": "Ideal gases at 1 bar, of rigid rotors with unscaled harmonic vibrations, each in one conformer. The entropy of modes under about 100 cm⁻¹ is damped by Grimme's formula. All the methods share these terms.", "rates": "Transition-state theory from the free reactants over each saddle, with Eckart's tunnelling. That is in series with their meeting, as hard spheres 5 Å across, and with the products' parting, by detailed balance with such a meeting (or for a single product, with its falling apart at kT/h). They're forward rates, in the limit of high pressure, with any complex in a steady state. An error of 10 kJ/mol changes one eightfold at 300 °C. The shared entropies' error can be tenfold too, and isn't in the spread."}, "known_errors": ["Against measurements on small molecules, ωB97M-V missed three of our five marks. Its reaction enthalpies are off by 7 kJ/mol on average (8%) in 27 cases with no transition metal, which passed, and by 20 (24%) in 14 with one, which missed. Its 16 rates of abstraction are off threefold on average, which passed. Its 12 other rates are off twentyfold, and their changes between like cases by 106%, which missed. The worst are its only two of transition metals: Ti(NMe2)4 with NH3 is ten million times too slow, for no known reason, and Fe(CO)4 with H2, which changes spin, 20,000 times too fast. Its 20 activation energies are off by 7 kJ/mol (42%), which missed. In that order CCSD(T), which lacks that Ti case, is off by 6%, 16%, elevenfold, eightfold and 21%. Four more cases have no calculated rate. Nearly all the rates are of silanes and germanes, and none is of Mo, W, Ru, Rh or Ir, nor of an exchange between centres, a silylation, an addition to an oxo or a transfer of O.", "In 47 random cases with a rate, most of them small, a separate search from other random starts gave one over ten times higher in 1 (2%), by 300,000 times, and over ten times lower in 2.", "DFT refines only the potential's lowest saddle for a stage, unless that fails. "], "molecules": {"Ru(C6H6)": {"repeated": "So it was repeated in ωB97X-V, which gave any structure and vibrations here. ", "spin": "triplet", "other_spins_over_it_kJ_mol": {"singlet, as one determinant that mixes spins (⟨S²⟩ is 1.01 in ωB97M-V), so the pure spin's gap can be twice this": {"ωB97M-V": 33.9, "PW6B95-D3(BJ)": 31.0, "PBE0-D3(BJ)": 33.7, "r²SCAN-D4": 37.4}}, "charges_e": ["Ru +0.20"], "dipole_D": 0.64, "symmetry_number": 6}, "N2O": {"spin": "singlet", "reacting_bonds": ["N–O 1.18 Å, order 1.74"], "charges_e": ["N +0.22"], "dipole_D": 0.16, "symmetry_number": 1}, "RuO(C6H6)": {"spin": "singlet", "reacting_bonds": ["Ru–O 1.71 Å, order 1.83"], "charges_e": ["Ru +0.35"], "dipole_D": 5.5, "symmetry_number": 1}, "N2": {"spin": "singlet", "dipole_D": 0.0, "symmetry_number": 2}}, "reaction_enthalpy_at_298_K_kJ_mol": {"ωB97M-V": -327.7, "PW6B95-D3(BJ)": -310.1, "PBE0-D3(BJ)": -289.8, "r²SCAN-D4": -325.7, "CCSD(T)": -381.8, "range": "92.0 kJ/mol, 28% of their mean size", "signs": "agree"}, "of_which_zero_point_kJ_mol": -2.0, "reaction_entropy_at_298_K_J_mol_K": 4.0, "ωB97M-V_reaction_free_energy_at_1_bar_kJ_mol": {"100 °C": -328.8, "200 °C": -328.7, "300 °C": -328.6, "400 °C": -328.5}, "paths": [{"whole_spin": "singlet", "tries": 208, "path": "The lowest found. A lower one may exist.", "stages": [{"imaginary_mode_cm-1": "118i", "enthalpy_over_the_free_reactants_at_298_K_kJ_mol": {"ωB97M-V": -3.1, "PW6B95-D3(BJ)": -6.8, "PBE0-D3(BJ)": -12.8, "r²SCAN-D4": -45.5, "CCSD(T)": -35.6, "range": "42.4 kJ/mol, 204% of their mean size", "signs": "agree"}, "of_which_zero_point_kJ_mol": 2.8, "entropy_at_298_K_J_mol_K": -152.3, "parting": ["N–O 1.24 Å, order 1.55"], "forming": ["Ru–O 3.23 Å, order 0.15"], "other_bonds_between_the_two": ["Ru–N 1.82 Å, order 1.23", "Ru–N 2.73 Å, order 0.19"], "charge_on_the_first_reactants_atoms_e": 0.54, "structure_Å": "Ru 0.00 0.00 0.00; C -1.09 -1.81 0.12; H -0.67 -2.81 -0.02; C -1.48 -1.04 -1.03; H -1.35 -1.46 -2.03; C -1.95 0.30 -0.86; H -2.20 0.91 -1.73; C -2.02 0.85 0.45; H -2.29 1.89 0.58; C -1.66 0.06 1.58; H -1.65 0.53 2.56; C -1.22 -1.27 1.43; H -0.90 -1.85 2.30; N 1.37 -0.12 -1.20; N 2.43 0.57 -1.11; O 2.36 1.80 -1.28"}]}, {"whole_spin": "triplet", "tries": 784, "path": "The lowest found, which DFT didn't confirm whole, so it has no rate. A lower one may exist.", "stages": [{"no_saddle_in_DFT": "The potential has one between the reactants' complex and an intermediate with both the old and the new bonds. DFT converged one from it, but its descents didn't reach those minima.", "electronic_energy_of_the_potentials_saddle_over_the_free_reactants_kJ_mol": {"ωB97M-V": -3.2, "PW6B95-D3(BJ)": -9.6, "PBE0-D3(BJ)": -14.4, "r²SCAN-D4": -36.3, "range": "33.1 kJ/mol, 209% of their mean size", "signs": "agree"}}, {"saddle_between": "an intermediate with both the old and the new bonds and the products' complex, by descents on the potential, whose saddle is like this one", "imaginary_mode_cm-1": "622i", "enthalpy_over_the_free_reactants_at_298_K_kJ_mol": {"ωB97M-V": -72.1, "PW6B95-D3(BJ)": -62.7, "PBE0-D3(BJ)": -58.3, "r²SCAN-D4": -97.2, "range": "38.9 kJ/mol, 54% of their mean size", "signs": "agree"}, "of_which_zero_point_kJ_mol": -3.9, "entropy_at_298_K_J_mol_K": -136.8, "parting": ["N–O 1.55 Å, order 0.75"], "forming": ["Ru–O 1.98 Å, order 0.67"], "other_bonds_between_the_two": ["Ru–N 2.23 Å, order 0.38"], "charge_on_the_first_reactants_atoms_e": 0.36, "spin_on_them": 1.03, "structure_Å": "Ru 0.00 0.00 0.00; C 0.32 -0.26 2.18; H 1.22 -0.64 2.67; C -0.70 -1.16 1.79; H -0.60 -2.23 2.00; C -1.78 -0.67 1.02; H -2.53 -1.36 0.62; C -1.90 0.73 0.73; H -2.72 1.09 0.12; C -0.93 1.64 1.22; H -1.00 2.71 0.99; C 0.21 1.13 1.89; H 1.03 1.80 2.17; N 1.89 -0.09 -1.18; N 1.27 -0.33 -2.12; O -0.27 -0.41 -1.92"}], "lowest_complexes_found": [{"what": "the products' complex", "enthalpy_over_the_free_reactants_at_298_K_kJ_mol": {"ωB97M-V": -287.0, "PW6B95-D3(BJ)": -285.0, "PBE0-D3(BJ)": -276.3, "r²SCAN-D4": -325.8, "range": "49.5 kJ/mol, 17% of their mean size", "signs": "agree"}, "entropy_at_298_K_J_mol_K": -119.8, "parting": ["N–O 3.57 Å, order 0.00"], "forming": ["Ru–O 1.77 Å, order 1.50"], "other_bonds_between_the_two": ["Ru–N 2.06 Å, order 0.39"], "charge_on_the_first_reactants_atoms_e": 0.36, "spin_on_them": 1.11}, {"what": "a partly reacted form", "enthalpy_over_the_free_reactants_at_298_K_kJ_mol": {"ωB97M-V": -73.4, "PW6B95-D3(BJ)": -65.5, "PBE0-D3(BJ)": -66.3, "r²SCAN-D4": -93.6, "range": "28.1 kJ/mol, 38% of their mean size", "signs": "agree"}, "entropy_at_298_K_J_mol_K": -138.7, "parting": ["N–O 1.35 Å, order 1.08"], "forming": ["Ru–O 2.07 Å, order 0.49"], "other_bonds_between_the_two": ["Ru–N 2.20 Å, order 0.43"], "charge_on_the_first_reactants_atoms_e": 0.39, "spin_on_them": 1.03}, {"what": "the reactants' complex", "enthalpy_over_the_free_reactants_at_298_K_kJ_mol": {"ωB97M-V": -62.5, "PW6B95-D3(BJ)": -68.4, "PBE0-D3(BJ)": -79.5, "r²SCAN-D4": -111.0, "range": "48.5 kJ/mol, 60% of their mean size", "signs": "agree"}, "entropy_at_298_K_J_mol_K": -133.8, "parting": ["N–O 1.22 Å, order 1.55"], "forming": ["Ru–O 3.09 Å, order 0.12"], "other_bonds_between_the_two": ["Ru–N 2.02 Å, order 0.86", "Ru–N 2.00 Å, order 0.60"], "charge_on_the_first_reactants_atoms_e": 0.42, "spin_on_them": 1.69}]}], "rates": {"whole_spin": "singlet", "caution": "Some of these results are doubtful; see the notes after them.", "°C": [100, 200, 300, 400], "log10_rate_constant_cm3_per_molecule_and_s": {"ωB97M-V": [-14.0, -14.0, -14.0, -13.9], "PW6B95-D3(BJ)": [-13.5, -13.6, -13.6, -13.6], "PBE0-D3(BJ)": [-12.6, -12.9, -13.1, -13.2], "r²SCAN-D4": [-9.4, -9.6, -10.2, -10.7], "CCSD(T)": [-9.7, -10.4, -11.0, -11.4], "range": [4.6, 4.4, 3.8, 3.2]}, "ωB97M-V_log10_chance_per_collision": [-4.6, -4.6, -4.6, -4.6], "ωB97M-V_limited_at_300_°C_by": "a saddle", "ωB97M-V_tunnelling_factor_at_the_highest_saddle": [1.0, 1.0, 1.0, 1.0], "notes_on_the_results": {"caution": ["The triplet path has no rate, and may lie lower, so the real rate may be far higher than the one given."]}}, "doubts": ["N2O's saddles are easily missed. In 49 such reactions of carbonyls, half as many tries again raised three rates (6%) by two to six powers of ten, so a far faster path may exist.", "Some of these results are doubtful; see the notes after them."], "notes_on_the_results": {"doubts": ["The rate is the singlet path's, which the reactants in their lowest spins can reach only by a change of spin. That crossing wasn't calculated, and can make it far slower.", "Its highest saddle lies below the free reactants in electronic energy, where transition-state theory overstates the rate. No barrier was sought on the way into the complex before it.", "The triplet path has no rate, and may lie lower, so the real rate may be far higher than the one given."]}, "run_times": ["search over shapes, conformers and spins, with the learned potential OrbMol-v2, 4 runs (2 to 14 atoms): 12 to 85 s each on 4 vCPUs (AMD EPYC, Intel Xeon).", "ωB97X-D3(BJ) relaxations and vibrations, and single points in four functionals, in PySCF, 2 runs (13 to 14 atoms): 1,203 to 1,491 s each on 8 vCPUs (AMD EPYC).", "ωB97X-D3(BJ) relaxations and vibrations, and single points in four functionals, in PySCF, 2 runs (2 to 3 atoms): 9 to 39 s each on 4 vCPUs (AMD EPYC).", "search for a reaction's path, with the learned potential OrbMol-v2, 4 runs (16 atoms): 601 to 941 s each on 16 vCPUs (AMD EPYC, Intel Xeon).", "ωB97X-D3(BJ) saddle search and vibrations, and single points in four functionals, in PySCF, 3 runs (16 atoms): 1,131 to 7,835 s each on 8 vCPUs (AMD EPYC, Intel Xeon).", "CCSD(T) in a triple-zeta basis, and MP2 in that and a quadruple-zeta one, in PySCF, 2 runs (13 to 16 atoms): 4,340 to 8,299 s each on 32 vCPUs (Intel Xeon).", "ωB97X-D3(BJ) relaxation of a complex, its vibrations, and single points in four functionals, in PySCF, 3 runs (16 atoms): 1,768 to 2,732 s each on 8 vCPUs (AMD EPYC).", "ωB97X-V relaxations and vibrations, and single points in four functionals, in PySCF (13 atoms): 893 s on 16 vCPUs (AMD EPYC).", "CCSD(T) in a triple-zeta basis, and MP2 in that and a quadruple-zeta one, in PySCF, 2 runs (2 to 3 atoms): 11 to 19 s each on 4 vCPUs (AMD EPYC).", "CCSD(T) in a triple-zeta basis, and MP2 in that and a quadruple-zeta one, in PySCF (14 atoms): 2,557 s on 16 vCPUs (AMD EPYC)."]}